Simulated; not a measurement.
{"formula": "YNi2Ge", "space_group": "R-3m", "property": "orbital make-up of the electronic states", "method": {"name": "r²SCAN, with Löwdin's projections of the states", "program": "our DFT code", "known_error": "In our tests on 61 crystals, our DFT code and VASP agreed within 0.05 eV on a centre and 1 point on a share nine times in ten, but another choice of orbitals often changes a share by 10 to 60% of itself, and typically moves a centre by 0.1 eV, or by 0.3 for an early metal's d and 0.7 for a metal's p."}, "notes": ["Our DFT code projects the states on free atoms' orbitals, made orthogonal by Löwdin's method, and our own script averages over energy, so counts and shares are approximate.", "A shell's centre is the mean energy of the middle 80% of its filled states, over all its element's atoms, and its marks are the means around their 10% and 90% points. Its count includes its share of the bonds, so a formally empty shell has one too.", "Energies are from the Fermi level, and states are counted down to −12 eV, or −17 for Y 4d, Ge 4s and Ge 4p. A shell may have gaps between its marks, so its centre is a mean and needn't be a level. Weight in a distant band can pull a mark far out, and the centre too.", "Densities of states are of both spins, and are converged to about 5%, except beside narrow peaks and in dips. Those at the Fermi level are averaged over about 0.1 eV, so beside a steep edge they take in its tail.", "The rest of the states lies in shells that aren't named, such as most elements' outer s, or in no orbital, as between the atoms. Most metals' empty p shells aren't projected on, so their neighbours' counts and shares take in part of that weight.", "The d shell of Y is wide enough to take in part of the neighbours' states, so its weight in the filled states and at the Fermi level can be too high."], "caution": "The crystal's structure or ground state is in some doubt; see the notes after the results.", "structure": {"cell": {"a": 4.043, "c": 13.976}, "sites": [["Y", "3a", 0, 0, 0], ["Ni", "6c", 0, 0, 0.1996], ["Ge", "3b", 0, 0, 0.5]], "relaxed_in": "r²SCAN", "starting_structure": "a guess, made by putting other elements into a known structure and scaling its cell"}, "values": {"filled_shells": {"Y 4d": {"electrons_per_atom": 2.0, "centre_eV": -2.58, "lower_mark_eV": -6.9, "upper_mark_eV": -0.4}, "Ni 3d": {"electrons_per_atom": 8.9, "centre_eV": -2.11, "lower_mark_eV": -3.6, "upper_mark_eV": -1.1}, "Ge 4s": {"electrons_per_atom": 1.4, "centre_eV": -9.79, "lower_mark_eV": -10.7, "upper_mark_eV": -6.2}, "Ge 4p": {"electrons_per_atom": 3.3, "centre_eV": -3.82, "lower_mark_eV": -5.9, "upper_mark_eV": -0.8}}, "states_at_the_fermi_level_per_eV_per_atom": 0.58, "mean_states_per_eV_per_atom_in_ranges_from_the_fermi_level": {"−1.5 to 0 eV": 1.16, "−0.3 to 0 eV": 0.52, "0 to 0.3 eV": 0.64, "0 to 1.5 eV": 0.59}, "shares_at_the_fermi_level_percent": {"Ni 3d": 44, "Y 4d": 24, "Ge 4p": 18, "Ge 4s": 1, "the rest": 13}, "states_at_the_fermi_level_per_eV_per_atom_of_its_element": {"Y 4d": 0.56, "Ni 3d": 0.52, "Ge 4s": 0.017, "Ge 4p": 0.43}}, "ground_state": {"method": "r²SCAN", "program": "our DFT code", "energy_above_hull_meV_per_atom": 86, "magnetic_order": "none"}, "notes_on_the_results": {"notes": ["Within 1.5 eV of the Fermi level the density of states, per eV and atom and averaged over about 0.1 eV, is highest (3.62) at −1.35 eV. It stays above half of that from −1.88 to −1.18 eV, which reaches beyond those 1.5 eV. Within 1.5 eV of the Fermi level it is lowest (0.42) at the upper end of that range.", "The remaining notes are on the crystal's structure and ground state.", "Another structure of this formula, one built by analogy with a form of YPd₂Ge, in space group Pnma, lies 47 meV per atom below the crystal."]}, "run_times": {"this_property": ["Our DFT code, r²SCAN single point with density of states (4 atoms, 11×11×11 k-mesh, 19×19×19 k-mesh for the density of states): 33 s on 4 vCPUs (Intel Xeon)."]}}